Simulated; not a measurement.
{"material": "P-6c2 BaTiSi₃O₉(0001) on Pbam Pb₃O₄(110)", "family": "junctions of semiconductors and insulators", "design": {"substrate": "Pb3O4", "film": "BaTiSi3O9", "fit": 1}, "method": "One abrupt interface between two stoichiometric slabs in vacuum, at 0 K, with the film strained to the substrate. Indices are on the axes of each space group's standard setting. Each crystal was relaxed beforehand in r²SCAN+rVV10 in VASP. The learned potential PET-MAD ranked its faces and endings, and with D3 chose the arrangement, and but for magnetic metals and some other magnets set the film's thinning and inner displacements and each slab's far face, which DFT holds as they are. r²SCAN+rVV10 in our DFT code (PAW, 480 eV, dipole correction) relaxed up to 6 Å on each side of the interface, and the same atoms of each slab alone, for up to three pairs of endings. The values are those of the pair with the highest work of separation less the cost of its two cuts, which is the potential's less what the bare slabs gain in DFT. That pair's bare film is then compared, by its shape, with a table, made once beforehand, of the substrates that this library's calculations relaxed for the same cut of its face. Here the most like of them lies clearly above the lowest in a cell that tiles this one, of those with no more paired anions. So the film is also started from that lowest slab, strained to fit, and relaxed and run in the same way as the search's. It ends 0.44 J/m² lower, so the work of separation, the film's bare levels and the dipole are that film's. The field that carries the film's band edges to the interface in the joined cell is still fitted with the search's own film. Band edges are those of the unstrained bulk crystals in HSE06, plus any spin–orbit shift, lined up by the atoms' potentials in each slab's middle, and followed to the interface along any field there. The spin–orbit shifts of Pb₃O₄ are HSE06's own, on that build. They're how far the whole zone's edges move, against the mean potential, when the coupling is turned on. The spin–orbit shifts of BaTiSi₃O₉ are from r²SCAN in VASP.", "check_against_measurements": {"summary": "The valence offsets were compared with published measurements on 103 pairs, whatever face was measured, and the conduction offsets on 40, many of them derived from measured gaps. They were 0.91 and 0.93 eV off (root mean square). Half of the valence offsets were within 0.38 eV, but 19 missed by over 1 eV, and the worst by 3.9 eV. Sorted afterwards, those with a face that is said to be made neutral by a partly filled plane, or with a warning of a field, did no better than predicting no change, and those with a gap of over 6 eV were about 1.2 eV off. The work and the dipole are unchecked. About a fifth of the library was added after this comparison: most of its magnets, ordered alloys and semimetals, every crystal of over 24 atoms, and those with Pr, Nd or a noble gas.", "properties": {"valence offset": {"bar": "missed, with a mean error in a change of 0.92 eV, against a bar of 0.35 and 1.76 for predicting no change", "least_change_taken_as_resolved": "0.95 eV"}, "conduction offset": {"bar": "missed, with a mean error in a change of 0.70 eV, against a bar of 0.35 and 1.42 for predicting no change", "least_change_taken_as_resolved": "0.95 eV"}}}, "warnings": ["Only those faces of BaTiSi₃O₉ that have small cells were tried, so it may have one of lower energy.", "Nothing tests how far the two crystals would react in time, or whether this interface could be grown. Other faces, endings or oxygen contents can give very different values."], "caution": "Some of these results are doubtful; see the notes after them.", "substrate": {"formula": "Pb3O4", "space_group": "Pbam", "lattice_lengths_A": [6.808, 9.883, 3.439], "face": "(110)", "cells_in_the_ending": 1, "outer_planes_before_relaxing": "Pb₂O, O at 0.5 Å, O₂ at 1.6 Å, Pb₂O at 2.0 Å", "on_the_relaxed_bare_face": "each element's outermost atom lies at a depth of 0.0 Å for O and 0.1 Å for Pb", "hse06_gap_eV": 1.72, "r2scan_rvv10_gap_without_spin_orbit_coupling_eV": 1.23, "spin_orbit_coupling_included": true, "bare_ionisation_energy_eV": 5.58, "bare_electron_affinity_eV": 3.86}, "film": {"formula": "BaTiSi3O9", "space_group": "P-6c2", "lattice_lengths_A": [6.63, 6.63, 9.784], "face": "(0001)", "cells_in_the_ending": 2, "outer_planes_before_relaxing": "O₃, Si₆O₆ at 1.3 Å, O₆ at 2.7 Å", "on_the_relaxed_bare_face": "each element's outermost atom lies at a depth of 0.0 Å for O, 0.7 Å for Si, 3.2 Å for Ba and 3.2 Å for Ti", "note": "The lattice lengths are the unstrained crystal's, and the bare levels the strained film's.", "hse06_gap_eV": 5.07, "r2scan_rvv10_gap_without_spin_orbit_coupling_eV": 3.72, "spin_orbit_coupling_included": true, "bare_ionisation_energy_eV": null, "bare_electron_affinity_eV": null}, "fit": "2 cells of BaTiSi₃O₉(0001) on 2 of Pb₃O₄(110), with [1-210] along [001], in 82.5 Å² and 224 atoms; the film is strained by +4.5% and +3.7% in the plane and −3.1% along its normal", "values": {"valence_offset_eV": -1.69, "conduction_offset_eV": 1.66, "work_of_separation_J_per_m2": 1.6, "shortest_distance_across_A": 1.61, "interface_dipole_eV": null, "alignment": "straddling (type I), with the lower conduction edge in Pb₃O₄ and the higher valence edge in Pb₃O₄"}, "standard_errors": {}, "definitions": {"valence_offset_eV": "The film's valence edge less the substrate's.", "conduction_offset_eV": "The film's conduction edge less the substrate's.", "work_of_separation_J_per_m2": "The energy to part the interface into two relaxed slabs, with the film still strained.", "shortest_distance_across_A": "The shortest distance between an atom of the substrate and one of the film.", "interface_dipole_eV": "How far joining raises the film's levels against the substrate's, from where a common vacuum level puts them."}, "search": ["the learned potential PET-MAD, with D3's dispersion, relaxed 32 placings of 2 pairs of endings, and has a work of separation of 2.05 J/m² for this one, against its own bare slabs", "Pb₃O₄ ends, before relaxing and in one cell of its face, in Pb₂O, O at 0.5 Å, O₂ at 1.6 Å, Pb₂O at 2.0 Å", "BaTiSi₃O₉(0001) is made neutral by a partly filled outer plane, and ends, before relaxing and in 2 cells of its face, in O₃, Si₆O₆ at 1.3 Å, O₆ at 2.7 Å"], "other_endings": ["with BaTiSi₃O₉ ending in O₃, Ba₂Ti₂ at 1.1 Å, O₆ at 2.2 Å, the search's own cells rank 1.42 J/m² behind in the same DFT, and that pair was taken no further"], "bonding": "shortest distance across 1.61 Å (Si–O, the film's atom first); contacts within 1.17 times their covalent radii and 0.7 Å of both atoms' shortest: Si–O 3.6 per nm² at 1.61–1.64 Å, O–Pb 3.6 per nm² at 2.07–2.38 Å", "structure": {"cell_A": [[6.878, 0.0, 0.0], [0.0, 12.001, 0.0], [0.0, 0.0, 53.76]], "symbols": "O Pb Pb O O O Pb Pb O O O Pb Pb O O Pb Pb O O O Pb Pb O O O Pb Pb O O Pb Pb O O O Pb Pb O O O Pb Pb O O Pb Pb O O O Pb Pb O O O Pb Pb O O Pb Pb O O O Pb Pb O O O Pb Pb O O Pb Pb O O O Pb Pb O O O Pb Pb O O Pb Pb O O O Pb Pb O O O Pb Pb O O Pb Pb O O O Pb Pb O O O Pb Pb O O O O Ba Ti Ba Ti O O O O O O Si Si Si O O O Si Si Si O O O O O O O O O Ba Ti Ba Ti O O O O O O Si Si Si O O O Si Si Si O O O O O O O O O Ba Ti Ba Ti O O O O O O Si Si Si O O O Si Si Si O O O O O O O O O Ba Ti Ba Ti O O O O O O Si Si Si O O O Si Si Si O O O O O O", "substrate_atoms": 112, "positions_from_the_learned_potential_A": [[6.88, 10.56, 6.64], [1.72, 3.04, 6.78], [1.72, 9.08, 6.86], [1.72, 5.42, 7.13], [1.72, 1.0, 8.11], [0.0, 3.39, 8.23], [6.88, 11.63, 8.47], [0.0, 5.6, 8.47], [6.88, 7.76, 8.75], [1.72, 10.24, 8.89], [1.72, 5.71, 9.93], [1.72, 2.17, 10.25], [1.72, 8.1, 10.3], [0.0, 0.59, 10.4], [0.0, 6.72, 12.2], [1.72, 11.21, 12.32], [1.72, 5.15, 12.4], [1.72, 1.62, 12.7], [1.72, 9.09, 13.71], [0.0, 11.58, 13.86], [0.0, 7.72, 14.12], [0.0, 1.72, 14.12], [0.0, 3.87, 14.37], [1.72, 6.36, 14.52], [1.72, 1.83, 15.53], [1.72, 10.3, 15.83], [1.72, 4.24, 15.92], [0.0, 8.73, 16.03], [0.0, 2.86, 17.81], [1.72, 7.34, 17.92], [1.72, 1.28, 18.01], [1.72, 9.76, 18.31], [1.72, 5.22, 19.32], [0.0, 7.71, 19.47], [0.0, 3.86, 19.72], [0.0, 9.86, 19.72], [0.0, 0.01, 19.98], [1.72, 2.5, 20.13], [1.72, 9.97, 21.14], [1.72, 6.44, 21.43], [1.72, 0.38, 21.52], [0.0, 4.86, 21.64], [0.06, 11.05, 23.36], [1.81, 3.14, 23.98], [1.73, 9.43, 23.5], [1.76, 5.82, 24.32], [1.49, 1.54, 25.63], [6.81, 3.87, 24.93], [0.0, 11.92, 25.4], [6.82, 5.89, 25.55], [0.24, 7.93, 25.92], [1.57, 10.47, 25.61], [2.65, 6.72, 27.82], [1.32, 2.35, 27.75], [1.97, 8.81, 26.93], [6.78, 0.2, 27.72], [3.44, 10.56, 6.64], [5.16, 3.04, 6.78], [5.16, 9.08, 6.86], [5.16, 5.42, 7.13], [5.16, 1.0, 8.11], [3.44, 3.39, 8.23], [3.44, 11.63, 8.47], [3.44, 5.6, 8.47], [3.44, 7.76, 8.75], [5.16, 10.24, 8.89], [5.16, 5.71, 9.93], [5.16, 2.17, 10.25], [5.16, 8.1, 10.3], [3.44, 0.59, 10.4], [3.44, 6.72, 12.2], [5.16, 11.21, 12.32], [5.16, 5.15, 12.4], [5.16, 1.62, 12.7], [5.16, 9.09, 13.71], [3.44, 11.58, 13.86], [3.44, 7.72, 14.12], [3.44, 1.72, 14.12], [3.44, 3.87, 14.37], [5.16, 6.36, 14.52], [5.16, 1.83, 15.53], [5.16, 10.3, 15.83], [5.16, 4.24, 15.92], [3.44, 8.73, 16.03], [3.44, 2.86, 17.81], [5.16, 7.34, 17.92], [5.16, 1.28, 18.01], [5.16, 9.76, 18.31], [5.16, 5.22, 19.32], [3.44, 7.71, 19.47], [3.44, 3.86, 19.72], [3.44, 9.86, 19.72], [3.44, 0.01, 19.98], [5.16, 2.5, 20.13], [5.16, 9.97, 21.14], [5.16, 6.44, 21.43], [5.16, 0.38, 21.52], [3.44, 4.86, 21.64], [3.47, 10.91, 23.5], [5.19, 3.59, 23.28], [5.2, 9.45, 23.59], [5.19, 5.93, 23.91], [5.42, 1.32, 24.81], [3.63, 3.82, 25.19], [3.55, 11.88, 25.64], [3.53, 6.07, 25.37], [3.43, 8.26, 25.52], [5.4, 10.38, 25.74], [5.06, 6.07, 26.73], [5.24, 2.94, 26.6], [5.32, 8.66, 27.3], [3.54, 2.87, 28.15], [1.15, 10.58, 47.12], [4.22, 5.86, 47.05], [3.28, 3.25, 46.77], [4.35, 7.94, 45.92], [1.11, 10.61, 45.48], [1.29, 2.67, 45.62], [4.16, 4.5, 45.94], [2.07, 0.12, 44.81], [6.22, 10.82, 44.86], [1.86, 8.97, 44.84], [5.46, 6.06, 44.73], [2.68, 4.83, 44.75], [5.42, 3.2, 44.93], [6.24, 6.23, 43.36], [1.56, 8.32, 43.37], [2.27, 5.43, 43.32], [0.02, 7.77, 43.28], [2.59, 7.04, 43.25], [0.65, 5.21, 43.18], [2.89, 0.32, 43.41], [5.06, 2.45, 43.56], [5.75, 11.48, 43.45], [3.5, 1.85, 43.5], [6.04, 1.1, 43.44], [4.13, 11.27, 43.31], [6.41, 10.67, 42.22], [1.97, 9.35, 42.2], [1.89, 0.21, 42.15], [2.9, 4.58, 42.12], [5.39, 3.34, 42.24], [5.25, 6.18, 42.09], [4.55, 8.7, 41.08], [1.11, 10.69, 41.08], [1.11, 2.7, 41.08], [4.55, 4.69, 41.08], [2.76, 10.67, 40.02], [0.26, 9.25, 40.02], [0.31, 0.13, 40.02], [6.2, 4.67, 40.02], [3.7, 3.25, 40.02], [3.75, 6.14, 40.02], [2.82, 6.26, 38.71], [0.62, 8.39, 38.71], [6.77, 5.42, 38.71], [2.17, 7.79, 38.71], [6.5, 7.06, 38.71], [1.54, 5.22, 38.71], [6.26, 0.26, 38.71], [4.06, 2.39, 38.71], [3.33, 11.42, 38.71], [5.61, 1.79, 38.71], [3.06, 1.06, 38.71], [4.97, 11.22, 38.71], [0.31, 0.14, 37.4], [2.76, 10.67, 37.4], [0.26, 9.26, 37.4], [3.74, 6.14, 37.4], [6.2, 4.67, 37.4], [3.7, 3.26, 37.4], [4.55, 8.69, 36.34], [1.11, 10.69, 36.34], [1.11, 2.69, 36.34], [4.55, 4.69, 36.34], [1.91, 0.14, 35.28], [6.33, 10.67, 35.28], [1.96, 9.26, 35.28], [5.35, 6.14, 35.28], [2.89, 4.67, 35.28], [5.4, 3.25, 35.28], [6.28, 6.26, 33.97], [1.59, 8.39, 33.97], [2.33, 5.43, 33.97], [0.05, 7.79, 33.96], [2.59, 7.06, 33.96], [0.68, 5.22, 33.97], [2.84, 0.26, 33.97], [5.03, 2.39, 33.97], [5.77, 11.43, 33.97], [3.49, 1.79, 33.96], [6.03, 1.06, 33.96], [4.12, 11.22, 33.97], [6.34, 10.75, 32.65], [1.98, 9.3, 32.72], [1.93, 0.12, 32.64], [2.94, 4.76, 32.62], [5.44, 3.26, 32.68], [5.41, 6.05, 32.61], [4.41, 8.57, 31.69], [1.09, 10.66, 31.64], [1.08, 2.73, 31.67], [4.58, 4.6, 31.52], [2.69, 10.34, 30.52], [0.03, 9.05, 30.94], [0.48, 11.92, 30.34], [6.13, 4.34, 30.29], [3.61, 3.02, 30.76], [4.05, 5.91, 30.19], [2.71, 6.26, 29.39], [0.66, 8.16, 29.79], [0.08, 5.24, 29.21], [2.15, 7.61, 30.18], [6.63, 6.85, 29.4], [1.65, 5.05, 29.71], [6.21, 0.1, 29.22], [3.98, 2.1, 29.51], [3.39, 11.12, 29.31], [5.54, 1.59, 29.53], [3.06, 0.73, 29.42], [5.03, 10.99, 29.47], [3.12, 10.46, 27.86], [0.63, 9.12, 28.47], [0.14, 4.73, 27.67]], "relaxed_positions_A": [[6.88, 10.56, 6.64], [1.72, 3.04, 6.78], [1.72, 9.08, 6.86], [1.72, 5.42, 7.13], [1.72, 1.0, 8.11], [0.0, 3.39, 8.23], [6.88, 11.63, 8.47], [0.0, 5.6, 8.47], [6.88, 7.76, 8.75], [1.72, 10.24, 8.89], [1.72, 5.71, 9.93], [1.72, 2.17, 10.25], [1.72, 8.1, 10.3], [0.0, 0.59, 10.4], [0.0, 6.72, 12.2], [1.72, 11.21, 12.32], [1.72, 5.15, 12.4], [1.72, 1.62, 12.7], [1.72, 9.09, 13.71], [0.0, 11.58, 13.86], [0.0, 7.72, 14.12], [0.0, 1.72, 14.12], [0.0, 3.87, 14.37], [1.72, 6.36, 14.52], [1.72, 1.83, 15.53], [1.72, 10.3, 15.83], [1.72, 4.24, 15.92], [0.0, 8.73, 16.03], [0.0, 2.86, 17.81], [1.72, 7.34, 17.92], [1.72, 1.28, 18.01], [1.72, 9.76, 18.31], [1.72, 5.22, 19.32], [0.0, 7.71, 19.47], [0.0, 3.86, 19.72], [0.0, 9.86, 19.72], [0.0, 0.01, 19.98], [1.72, 2.5, 20.13], [1.72, 9.97, 21.14], [1.72, 6.44, 21.43], [1.72, 0.38, 21.52], [0.0, 4.86, 21.64], [0.06, 11.04, 23.35], [1.82, 3.17, 23.98], [1.74, 9.44, 23.51], [1.76, 5.78, 24.36], [1.49, 1.54, 25.62], [6.8, 3.88, 24.94], [-0.0, 11.92, 25.39], [6.82, 5.88, 25.58], [0.24, 7.93, 25.92], [1.58, 10.47, 25.61], [2.63, 6.7, 27.8], [1.32, 2.34, 27.74], [1.98, 8.8, 26.92], [6.77, 0.2, 27.7], [3.44, 10.56, 6.64], [5.16, 3.04, 6.78], [5.16, 9.08, 6.86], [5.16, 5.42, 7.13], [5.16, 1.0, 8.11], [3.44, 3.39, 8.23], [3.44, 11.63, 8.47], [3.44, 5.6, 8.47], [3.44, 7.76, 8.75], [5.16, 10.24, 8.89], [5.16, 5.71, 9.93], [5.16, 2.17, 10.25], [5.16, 8.1, 10.3], [3.44, 0.59, 10.4], [3.44, 6.72, 12.2], [5.16, 11.21, 12.32], [5.16, 5.15, 12.4], [5.16, 1.62, 12.7], [5.16, 9.09, 13.71], [3.44, 11.58, 13.86], [3.44, 7.72, 14.12], [3.44, 1.72, 14.12], [3.44, 3.87, 14.37], [5.16, 6.36, 14.52], [5.16, 1.83, 15.53], [5.16, 10.3, 15.83], [5.16, 4.24, 15.92], [3.44, 8.73, 16.03], [3.44, 2.86, 17.81], [5.16, 7.34, 17.92], [5.16, 1.28, 18.01], [5.16, 9.76, 18.31], [5.16, 5.22, 19.32], [3.44, 7.71, 19.47], [3.44, 3.86, 19.72], [3.44, 9.86, 19.72], [3.44, 0.01, 19.98], [5.16, 2.5, 20.13], [5.16, 9.97, 21.14], [5.16, 6.44, 21.43], [5.16, 0.38, 21.52], [3.44, 4.86, 21.64], [3.47, 10.91, 23.5], [5.2, 3.59, 23.3], [5.2, 9.44, 23.61], [5.19, 5.93, 23.92], [5.42, 1.32, 24.77], [3.65, 3.82, 25.2], [3.55, 11.89, 25.65], [3.55, 6.06, 25.38], [3.45, 8.26, 25.52], [5.41, 10.38, 25.74], [5.06, 6.11, 26.75], [5.25, 2.9, 26.6], [5.32, 8.67, 27.3], [3.55, 2.87, 28.14], [1.15, 10.57, 47.11], [4.22, 5.86, 47.04], [3.28, 3.24, 46.77], [4.35, 7.93, 45.92], [1.11, 10.61, 45.48], [1.28, 2.66, 45.62], [4.16, 4.49, 45.93], [2.07, 0.11, 44.8], [6.21, 10.82, 44.86], [1.85, 8.97, 44.83], [5.46, 6.05, 44.72], [2.67, 4.82, 44.74], [5.42, 3.2, 44.93], [6.24, 6.22, 43.36], [1.55, 8.32, 43.36], [2.26, 5.42, 43.31], [0.02, 7.77, 43.28], [2.58, 7.04, 43.25], [0.64, 5.21, 43.17], [2.88, 0.31, 43.4], [5.06, 2.45, 43.55], [5.75, 11.47, 43.45], [3.5, 1.85, 43.5], [6.04, 1.09, 43.43], [4.13, 11.26, 43.3], [6.4, 10.67, 42.21], [1.97, 9.34, 42.2], [1.89, 0.2, 42.15], [2.9, 4.58, 42.11], [5.39, 3.33, 42.24], [5.25, 6.17, 42.09], [4.55, 8.69, 41.08], [1.1, 10.68, 41.08], [1.11, 2.69, 41.08], [4.54, 4.68, 41.08], [2.76, 10.67, 40.02], [0.26, 9.25, 40.02], [0.3, 0.13, 40.01], [6.2, 4.66, 40.02], [3.69, 3.25, 40.02], [3.74, 6.13, 40.01], [2.81, 6.26, 38.7], [0.62, 8.38, 38.7], [6.76, 5.42, 38.7], [2.16, 7.79, 38.7], [6.5, 7.05, 38.71], [1.53, 5.21, 38.7], [6.25, 0.25, 38.7], [4.06, 2.38, 38.7], [3.32, 11.42, 38.7], [5.6, 1.79, 38.7], [3.06, 1.05, 38.71], [4.97, 11.21, 38.7], [0.3, 0.13, 37.39], [2.76, 10.67, 37.39], [0.26, 9.25, 37.39], [3.74, 6.13, 37.39], [6.2, 4.67, 37.39], [3.69, 3.25, 37.39], [4.54, 8.69, 36.33], [1.1, 10.68, 36.33], [1.11, 2.69, 36.33], [4.54, 4.68, 36.33], [1.91, 0.13, 35.27], [6.33, 10.67, 35.27], [1.95, 9.25, 35.28], [5.34, 6.14, 35.27], [2.89, 4.67, 35.27], [5.39, 3.25, 35.28], [6.27, 6.25, 33.96], [1.59, 8.39, 33.96], [2.32, 5.42, 33.96], [0.04, 7.79, 33.96], [2.59, 7.06, 33.96], [0.68, 5.21, 33.96], [2.83, 0.25, 33.96], [5.03, 2.39, 33.96], [5.76, 11.42, 33.96], [3.48, 1.79, 33.96], [6.03, 1.06, 33.96], [4.12, 11.21, 33.96], [6.34, 10.75, 32.64], [1.97, 9.29, 32.7], [1.93, 0.11, 32.63], [2.93, 4.76, 32.61], [5.43, 3.25, 32.66], [5.42, 6.05, 32.59], [4.41, 8.56, 31.66], [1.08, 10.66, 31.63], [1.06, 2.71, 31.63], [4.57, 4.6, 31.52], [2.69, 10.34, 30.52], [0.03, 9.06, 30.92], [0.47, 11.93, 30.33], [6.12, 4.34, 30.28], [3.6, 3.02, 30.76], [4.04, 5.91, 30.18], [2.7, 6.25, 29.37], [0.66, 8.17, 29.78], [0.07, 5.24, 29.21], [2.15, 7.61, 30.15], [6.63, 6.85, 29.4], [1.63, 5.05, 29.72], [6.21, 0.1, 29.21], [3.98, 2.1, 29.5], [3.39, 11.12, 29.31], [5.53, 1.59, 29.53], [3.06, 0.73, 29.41], [5.03, 10.99, 29.47], [3.11, 10.44, 27.87], [0.63, 9.12, 28.46], [0.15, 4.74, 27.67]], "largest_force_eV_per_A": 0.034}, "notes_on_the_results": {"warnings": ["In the slab of BaTiSi₃O₉, the elements' potentials have shifted from the bulk's by amounts that differ by 0.64 eV, and their mean places its edges.", "BaTiSi₃O₉'s bare levels, and so the dipole, are those of its partly filled plane, and may be far from a real surface's. So may the line-up, where the crystals hardly bond.", "The joined cell has rearranged, moving an atom of O in Pb₃O₄ by 2.1 Å, and another search could end elsewhere.", "Alone, the slab of BaTiSi₃O₉ has rearranged, moving an atom of O by 2.8 Å. Its bare levels are that slab's, and the work is measured against it.", "The joined cell is the search's own, and wasn't started again from the lower bare film, so it may not be the lowest. A lower one would have a higher work, and could have another line-up and dipole.", "The comparison with measurements had each search's own bare slabs and joined cell, so it doesn't test a work that is found this way.", "The comparison with measurements had no search of the whole zone, and took every spin–orbit shift from r²SCAN, so it doesn't test how the edges of Pb₃O₄ are found here."], "why_null": "Values of bare_ionisation_energy_eV, bare_electron_affinity_eV and interface_dipole_eV that aren't known to be sound are left out."}, "run_times": ["structure search with the learned potential PET-MAD and D3 (224 atoms): 705 s on 16 vCPUs (Intel Xeon).", "r²SCAN+rVV10 potentials and edges of a bulk crystal in our DFT code, 2 runs (14 to 28 atoms): 8 s each on 16 vCPUs (AMD EPYC).", "HSE06 band edges of a bulk crystal in our DFT code (14 atoms): 11 s on 16 vCPUs (Intel Xeon).", "HSE06 band edges of a bulk crystal in our DFT code (28 atoms): 24 s on 60 vCPUs (Intel Xeon).", "r²SCAN+rVV10 relaxation of a slab in our DFT code, 5 runs (112 to 224 atoms): 116 to 670 s each on 16 vCPUs (Intel Xeon).", "r²SCAN+rVV10 single point of a slab in our DFT code, 5 runs (112 to 224 atoms): 93 to 450 s each on 16 vCPUs (Intel Xeon).", "r²SCAN+rVV10 relaxation of the film that starts from the table's slab in our DFT code (112 atoms): 135 s on 16 vCPUs (Intel Xeon).", "r²SCAN+rVV10 single point of the film that starts from the table's slab in our DFT code (112 atoms): 115 s on 16 vCPUs (Intel Xeon).", "HSE06 band edges of Pb₃O₄, at listed points and over the zone, in our DFT code (14 atoms): 12 s on 16 vCPUs (AMD EPYC).", "HSE06 band edges of Pb₃O₄ over the zone, without and with spin–orbit coupling, each started from r²SCAN, in our DFT code (14 atoms): 96 s on 16 vCPUs (Intel Xeon).", "HSE06 band edges of BaTiSi₃O₉, at listed points and over the zone, in our DFT code (28 atoms): 31 s on 16 vCPUs (AMD EPYC)."]}